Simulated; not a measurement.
{"material": "I4/mcm BaTe₂(100) on P-3m1 SbTe(0001)", "family": "junctions of semiconductors and insulators", "design": {"substrate": "SbTe", "film": "BaTe2", "fit": 1}, "method": "Our DFT code. r²SCAN+rVV10 with PAW at 480 eV and a dipole correction, on two stoichiometric slabs that meet at one interface, in vacuum. A metal's slab is about 12 Å thick, and another's about 18 to 22 Å, or less in the densest crystals. The learned potential PET-MAD, with D3, thins the strained film, relaxes each slab's far face, and searches the placings of a few stored endings. It moves a magnetic metal, and some other magnets, only as a whole, and those thin as a usual metal does. For up to three pairs of endings, DFT then relaxes up to 6 Å on each side of the interface, with the rest of the film rigid, and the same atoms of each slab alone. The values are those of the pair with the highest work of separation less the cost of its two cuts, which is the potential's less what the bare slabs gain in DFT. Band edges are the unstrained bulk crystals' in HSE06, plus spin–orbit shifts from r²SCAN in VASP where an element is as heavy as Cu (in a magnet, only with Se, Br, Te or I). They are lined up by the atoms' potentials in each slab's middle, and followed to the interface along any field there. Where a metal's carriers enter r²SCAN's own bands, they are read just behind the relaxed atoms. The crystals were relaxed once beforehand in VASP's r²SCAN+rVV10, and PET-MAD ranked their faces.", "check_against_measurements": {"summary": "The valence offsets were compared with published measurements on 103 pairs, whatever face was measured, and the conduction offsets on 40, many of them derived from measured gaps. They were 0.91 and 0.93 eV off (root mean square). Half of the valence offsets were within 0.38 eV, but 19 missed by over 1 eV, and the worst by 3.9 eV. Sorted afterwards, those with a face that is said to be made neutral by a partly filled plane, or with a warning of a field, did no better than predicting no change, and those with a gap of over 6 eV were about 1.2 eV off. The work and the dipole are unchecked. About a fifth of the library was added after this comparison: most of its magnets, ordered alloys and semimetals, every crystal of over 24 atoms, and those with Pr, Nd or a noble gas.", "properties": {"valence offset": {"bar": "missed, with a mean error in a change of 0.92 eV, against a bar of 0.35 and 1.76 for predicting no change", "least_change_taken_as_resolved": "0.95 eV"}, "conduction offset": {"bar": "missed, with a mean error in a change of 0.70 eV, against a bar of 0.35 and 1.42 for predicting no change", "least_change_taken_as_resolved": "0.95 eV"}}}, "no_result": "The band edges of bulk SbTe couldn't be calculated, so no DFT was run on the interface. The electrons did not reach self-consistency.", "run_times": ["structure search with the learned potential PET-MAD and D3 (90 atoms): 139 s on 16 vCPUs (AMD EPYC).", "r²SCAN+rVV10 potentials and edges of a bulk crystal in our DFT code, 2 runs (6 to 12 atoms): 6 to 13 s each on 16 vCPUs (AMD EPYC, Intel Xeon).", "HSE06 band edges of a bulk crystal in our DFT code, 2 runs (6 to 12 atoms): 25 to 38 s each on 16 vCPUs (AMD EPYC)."]}